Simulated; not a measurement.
{"series": "Crystals of O and V", "what_changes": "the composition, and with it the structure", "about": "These values are gathered from the members' own records, and the series may have further members that aren't given here. A pair of members is compared in the methods that have both. The methods disagree on it if two put it in opposite orders, each by more than any stated margin, and it's otherwise too close to tell if one is within that margin. Signs are counted likewise. A percentage is null where the mean size is within the margin. Agreement between methods doesn't show that they're right.", "quantities": [{"quantity": "the static energy of formation from the elements, in eV an atom", "methods_and_checks": ["Plane-wave PAW DFT, with no Hubbard U or spin–orbit coupling. rev-vdW-DF2 made the structures, and the other functionals are single points on those. Each energy had a search for lower electronic states, and is extrapolated to no smearing. optB88-vdW is close kin to rev-vdW-DF2, so their agreement shows little, and RPBE has no dispersion, which leaves layered and molecular crystals strained or unbound. O is counted from the free molecule. This sort of solid hasn't been checked against measurements here."], "members": [{"member": "VO3 in C2/m (12)", "rev-vdW-DF2": -2.068, "r²SCAN+rVV10": -2.155, "optB88-vdW": -2.145, "RPBE": -1.856}, {"member": "V2O5 in Pmmn (59)", "rev-vdW-DF2": -2.393, "r²SCAN+rVV10": -2.494, "optB88-vdW": -2.481, "RPBE": -2.154}, {"member": "V6O13 in C2/m (12)", "rev-vdW-DF2": -2.487, "r²SCAN+rVV10": -2.635, "optB88-vdW": -2.581, "RPBE": -2.192}, {"member": "VO2 in P4_2/mnm (136)", "rev-vdW-DF2": -2.516, "r²SCAN+rVV10": -2.688, "optB88-vdW": -2.613, "RPBE": -2.157}, {"member": "V5O9 in P-1 (2)", "rev-vdW-DF2": -2.509, "r²SCAN+rVV10": -2.73, "optB88-vdW": -2.611, "RPBE": -2.173}, {"member": "V4O7 in P-1 (2)", "rev-vdW-DF2": -2.502, "r²SCAN+rVV10": -2.734, "optB88-vdW": -2.605, "RPBE": -2.17}, {"member": "V3O5 in C2/c (15)", "rev-vdW-DF2": -2.476, "r²SCAN+rVV10": -2.733, "optB88-vdW": -2.582, "RPBE": -2.154}, {"member": "V2O3 in R-3c (167)", "rev-vdW-DF2": -2.442, "r²SCAN+rVV10": -2.681, "optB88-vdW": -2.538, "RPBE": -2.083}, {"member": "V8O in P4_2/mnm (136)", "rev-vdW-DF2": -0.523, "r²SCAN+rVV10": -0.561, "optB88-vdW": -0.535, "RPBE": -0.441}], "agreement": {"margin": 0.01, "all methods": {"on_each_member's_sign": {"agree": 9, "disagree": 0}, "on_each_pair's_order": {"agree": 21, "disagree": 8, "too_close_to_tell": 7}}, "r²SCAN+rVV10 against rev-vdW-DF2": {"on_each_member's_sign": {"agree": 9, "disagree": 0}, "on_each_pair's_order": {"agree": 27, "disagree": 4, "too_close_to_tell": 5}, "mean_difference": -0.166, "mean_absolute_difference_as_percent_of_the_mean_size": 7.5, "mean_absolute_difference_in_changes_between_members_as_percent_of_their_mean_size": 17.4}, "optB88-vdW against rev-vdW-DF2": {"on_each_member's_sign": {"agree": 9, "disagree": 0}, "on_each_pair's_order": {"agree": 32, "disagree": 0, "too_close_to_tell": 4}, "mean_difference": -0.0861, "mean_absolute_difference_as_percent_of_the_mean_size": 3.9, "mean_absolute_difference_in_changes_between_members_as_percent_of_their_mean_size": 5.1}, "RPBE against rev-vdW-DF2": {"on_each_member's_sign": {"agree": 9, "disagree": 0}, "on_each_pair's_order": {"agree": 26, "disagree": 5, "too_close_to_tell": 5}, "mean_difference": 0.282, "mean_absolute_difference_as_percent_of_the_mean_size": 12.7, "mean_absolute_difference_in_changes_between_members_as_percent_of_their_mean_size": 18.6}}}]}